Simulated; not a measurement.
{"film": "amorphous In–Zn oxide (In:Zn = 5:1)", "defect": "one F in place of an O", "method": "Plane-wave PAW DFT in our DFT code, at the one k-point (¼, ¼, ¼) and at the film's own fixed lattice. r²SCAN found the structures, with the middle of a smooth cutoff at 330 eV in the searches and then at 540 eV. HSE06, DD-PBE0 and HISS are single points at those structures, at 510 eV. DD-PBE0 has 1/ε∞ = 0.244 of exact exchange, by the film's calculated ε∞, and HISS is a double range-separated hybrid. An even number of electrons was relaxed without spin, and then tested for a lower magnetic state in r²SCAN, but not in the hybrids. \"HSE06, relaxed\" is no single point, but has each structure converged again in HSE06. At each charge DFT relaxed starting structures about the site. Where a first round of those gave a form of the wanted sort, with an even number of electrons, a learned potential proposed more. The lowest form of that sort was taken, which needn't be the lowest in the cell. Where hops were searched, it then settled, step by step, into any lower minimum that it reaches with its charge kept, either over less than 0.2 eV or, if that minimum is no hop away, by a way no higher than its lowest hop. The film wasn't annealed about it. At +1 it's the ion F⁻ at the chosen O's site, or within 2.5 Å of it. At −1, r²SCAN searched for a form that traps two further electrons on metals, of which one lies within 4.2 Å of that site or of the ion. Where there is none, or the level (+1/−1) lies over the conduction edge, it's a shallow donor as far as this search shows, and any such trap is at most metastable. Its starts had the ion at or beside its site, so that form and level are for an ion that has had no time to diffuse away. Parting into a neutral vacancy and a distant ion is often lower, and is estimated apart, where both were calculated. That adds the vacancy's formation energy to that of the added ion that is its cell's lowest in r²SCAN, with no interaction or barrier. Charge 0 wasn't searched, since all three traps of one electron that we tested gave it to the band in a larger cell. A hop moves the defect by over 1.5 Å, or changes which anions are bonded to each other. It keeps its charge all the way, and in r²SCAN has a barrier back of at least 0.15 eV. Ways on which the charge leaves for a band weren't aimed at, and don't count. A move of under 2.5 Å counts only if the ion both loses a metal and gains one. Changing places with an O was hardly searched. A hop may only cross the void that it's in, and leaving that can take several times as much, so the lowest doesn't show how mobile it is. Its hops were aimed at places between the film's atoms. Most leave its own site vacant, though an O may move in. Those by way of a second vacancy, which may be far lower, weren't searched. A hop's barrier is r²SCAN's highest saddle over the start, with no zero-point energy or correction for images. Where it has several, those within 0.1 eV of that one were tested too, and some lower ones, as where its prefactor is large. Its rate adds the waiting time over any of them that lengthens the wait by a quarter or more in some method. An untested one may still be the slowest. A rate is along that one way, and counts no time in any minimum but the start. A hop's end may fall further. A single hop may be undone, so these aren't the activation energies of diffusion. Rates are from harmonic transition-state theory with quantum modes and no thermal expansion, times Skodje and Truhlar's tunnelling factor for a parabolic barrier. A prefactor is one saddle's rate divided by exp(−barrier/kT), so it includes the zero-point energy, which the barrier leaves out. Every method's rate has r²SCAN's prefactor, in which any other mode within 15 cm⁻¹ of zero counts as 15. A hop is a site's lowest of its sort in r²SCAN, even where the defect would sooner ionise. A site has no value where none of that sort was converged, and may have none where its search suggests a lower one, so those that have one needn't be typical. Nor has it one in a method in which the hop is shallow, with a filled level at its start or a counted saddle over the conduction edge or within 0.3 eV of it. Of a site's hops that end with the same sort of bonds among anions, only the lowest counts, and none does where a lower way was left unjoined. Two sites that lead to one form and hop count once. Each quantity is over the sites that have it in all the methods shown, if there are at least four, and a method that lacks over a fifth of its sites isn't shown. Any groups are by the metals about the defect's anion at the start.", "film's_making": "The film is modelled by 7 cubic, periodic and stoichiometric cells of 174 atoms, with no surface and no hydrogen of their own. A learned potential cooled each from a melt, at 30 K/ps from 1,900 to 700 K, at no pressure. Most compositions were cooled more slowly, but those like this one then tend to crystallise. 1 more of this film's cells was dropped for beginning to crystallise. r²SCAN relaxed the cells to zero pressure, though a cube keeps a shear stress of about 1 GPa, and aged them: it put a vacancy (neutral, and +2) or a proton at each O, or a hydride beside each metal atom, relaxed, undid that and relaxed again, and kept any form that was over 0.04 eV lower with no O–O or metal–metal bond. A wider search can still find lower ones. A sputtered or ALD film isn't made so, and its structure may differ.", "known_errors": {"hops": "At 14 sites of seven such defects in two compositions, r²SCAN's search was repeated with about twice the starts and paths. Two, of F and Cl in an O's place, found lower starts and hadn't ended. Of the others' 14 lowest barriers, eight stayed within 0.05 eV, and six fell, by 3 to 23%, so a lower hop is often missed. Converged again in cells four times as large, in r²SCAN at the lower cutoff, 13 barriers moved by 0.06 eV (root mean square; 4% of their mean), and one of them by about 20%. Another, which moves 26 atoms, didn't converge there. At the same structures, 94 r²SCAN barriers, none of them O₂'s, differed in VASP by 0.05 eV (root mean square; 4% of their mean), and the oxide ion's by 9%. Against the RPA at the same structures, 131 barriers of F, Cl, N₂ and the oxide ion differed by 8% in r²SCAN, 4% in HSE06, 5% in DD-PBE0 and 14% in HISS (root mean squares, over their mean of 1.3 eV). These defects' prefactors weren't tested, and nor was the harmonic approximation."}, "lab_check": {"hops": "We know of no measured barrier or rate that is surely this defect's, so these values are unchecked."}, "density_g/cm³": 6.63, "sites": "14 in 7 cells, each an O that was chosen at random, apart from its cell's others", "of_which_are_in_a_lower_form_of_their_cell,_to_which_the_defect_led,_and_needn't_be_typical": 1, "sites_at_which_a_hop_was_found,_by_charge": {"+1": 14}, "the barrier of the lowest hop found at charge +1 (F moves to another place), in eV": {"sites": 11, "mean": {"r²SCAN": 1.54, "HSE06": 1.54, "DD-PBE0": 1.55, "HISS": 1.59, "HSE06, relaxed": 1.54}, "standard_deviation": {"r²SCAN": 0.48, "HSE06": 0.52, "DD-PBE0": 0.52, "HISS": 0.62, "HSE06, relaxed": 0.51}, "least": {"r²SCAN": 0.64, "HSE06": 0.61, "DD-PBE0": 0.61, "HISS": 0.52, "HSE06, relaxed": 0.67}, "most": {"r²SCAN": 2.22, "HSE06": 2.34, "DD-PBE0": 2.34, "HISS": 2.56, "HSE06, relaxed": 2.33}, "note": "Those that have it needn't be typical."}, "log10 of the rate per second of the lowest hop found at charge +1 (F moves to another place), at 100 °C": {"sites": 11, "mean": {"r²SCAN": -8.3, "HSE06": -8.4, "DD-PBE0": -8.4, "HISS": -9.0, "HSE06, relaxed": -8.4}, "standard_deviation": {"r²SCAN": 6.2, "HSE06": 6.6, "DD-PBE0": 6.6, "HISS": 7.7, "HSE06, relaxed": 6.5}}, "log10 of the rate per second of the lowest hop found at charge +1 (F moves to another place), at 250 °C": {"sites": 11, "mean": {"r²SCAN": -2.3, "HSE06": -2.4, "DD-PBE0": -2.4, "HISS": -2.8, "HSE06, relaxed": -2.4}, "standard_deviation": {"r²SCAN": 4.4, "HSE06": 4.6, "DD-PBE0": 4.6, "HISS": 5.4, "HSE06, relaxed": 4.6}}, "log10 of the rate per second of the lowest hop found at charge +1 (F moves to another place), at 400 °C": {"sites": 11, "mean": {"r²SCAN": 1.0, "HSE06": 0.9, "DD-PBE0": 0.9, "HISS": 0.6, "HSE06, relaxed": 1.0}, "standard_deviation": {"r²SCAN": 3.4, "HSE06": 3.5, "DD-PBE0": 3.5, "HISS": 4.1, "HSE06, relaxed": 3.5}}}